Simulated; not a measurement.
{"subject": "a clean grain boundary", "material": "NiAl (CsCl type)", "boundary": "Σ41 (443)[1-10] symmetric tilt boundary", "method": "Plane-wave PAW DFT in our DFT code, at 0 K, without vibrations or spin–orbit coupling. The cell is a periodic bicrystal of 104 atoms, with two equivalent boundaries about 12 Å apart. r²SCAN relaxed its atoms (to 0.01 eV/Å, from a shaken start in place of the program's test for saddles) and its third vector, with the other two held at r²SCAN's bulk lattice. The boundary's energy is the bicrystal's excess over the perfect crystal, on the same k-points in the plane. The work of separation is the energy to part one boundary into two faces in the same repeat, so it has no plastic work and no larger reconstruction. The faces are as the cut leaves them, and may keep part of the boundary. r²SCAN relaxed the faces on a coarser mesh, and their energy is on the bicrystal's. The values in PBEsol and RPBE are single points on r²SCAN's structures, scaled evenly to each method's own bulk volume. The bicrystal's mesh has 66 k-points, a Gaussian smearing of 0.15 eV is extrapolated to none, and the smooth cutoff's middle is 480 eV in r²SCAN, 450 eV in PBEsol and 450 eV in RPBE. The search for lower electronic states was on for these energies.", "search": "Potentials only proposed the structures. 2,554 trials, many with annealing, varied the grains' slide and the boundary's number of atoms, in repeats of up to 2 coincidence cells, at the crystal's own composition. Most ran on the learned potential NEP89, and the learned potential PET-MAD ranked the best. The first two searches, which were independent, did not end on the same energy. r²SCAN relaxed 4 candidates, and this is the lowest that ended soundly, or the simplest within 0.003 J/m² plus 0.7% of it. The cut is the weakest that the potential found among 99 flat and wavy ones.", "lab_check": "Our energies of conducting compounds' boundaries have no lab check, as we found no usable measurement.", "our_tests": "These are of samples from all our crystals. Of 62 boundaries searched again, about three times as long and from other seeds, 4 fell by 3 to 5% in energy and no other by over 1%. In 30, grains 1.7 times as thick changed the energy by 1.3% on average (at most 6.5%), and the excess volume by 0.03 Å (10% of its mean). Relaxing 13 again, with no symmetry and the program's own tolerances and test for saddles, left 12 within 0.5%, while one grain of the other transformed. On six, VASP's r²SCAN was within 3% of our DFT code's in the work of separation, and in the energy within 4%, or 0.003 J/m² for a twin of 0.02.", "doubts": ["Its work of separation is an upper bound, as a larger repeat or a further search may find a weaker cut."], "geometry": {"relation": "The upper grain is the lower one turned by 180° about the boundary's normal.", "disorientation_deg": 55.9, "lower_grain's_directions": {"x": "[1-10]", "y": "[33-8]"}, "r²SCAN_lattice_constants_A": [2.864, 2.864, 2.864], "in_series": ["symmetric tilt about [1-10], at 124.1° (the tilt angle, which is 0° on (001))"]}, "boundary_energy_J_m2": {"r²SCAN": 0.971, "PBEsol": 0.884, "RPBE": 0.797}, "work_of_separation_J_m2": {"r²SCAN": 3.34, "PBEsol": 3.51, "RPBE": 2.72}, "agreement": "The methods agree on the sign of the boundary's energy, and span 18% of r²SCAN's value. The methods agree on the sign of the work of separation, and span 24% of r²SCAN's value.", "r²SCAN_form": {"about": "A bond joins unlike atoms within 3.1 Å, so any between like atoms go uncounted. An atom is disturbed if its nearest shells, of twelve or more atoms, lie, as a root mean square, over a tenth of the shortest bond from their places in either grain. A hole's radius is the distance from its middle to the nearest nucleus. Counts are for one boundary.", "excess_volume_A3_per_A2": 0.33, "repeat_in_coincidence_cells": 1, "repeat's_area_A2": 52.5, "the_boundary's_plane_is": "no mirror or glide plane", "disturbed_atoms_per_nm2": 40.0, "net_bonds_missing_per_nm2": 13.3, "bonds_cut_in_separation_per_nm2": 28.6, "shortest_distances_A": {"bicrystal": {"Al–Al": 2.74, "Al–Ni": 2.3, "Ni–Ni": 2.35}, "bulk": {"Al–Al": 2.86, "Al–Ni": 2.48, "Ni–Ni": 2.86}}, "roomiest_hole's_radius_A": {"bicrystal": 1.98, "bulk": 1.6}}, "r²SCAN_sites": {"about": "The 12 most disturbed of the boundary's unlike sites, and then the bulk's.", "columns": ["element", "height_over_the_boundary_A", "in_each_repeat", "bonds", "shortest_bond_A", "mean_bond_A", "voronoi_volume_A3", "bader_charge_e"], "rows": [["Al", -0.96, 1, 8, 2.56, 2.64, 14.3, 1.67], ["Ni", 0.22, 1, 7, 2.3, 2.47, 11.6, -2.15], ["Ni", -2.13, 1, 7, 2.31, 2.49, 11.6, -2.08], ["Al", -1.15, 1, 9, 2.5, 2.64, 13.8, 1.72], ["Al", 1.39, 1, 7, 2.38, 2.51, 12.9, 1.76], ["Al", -0.85, 1, 7, 2.35, 2.48, 12.2, 1.81], ["Ni", 0.28, 1, 7, 2.42, 2.56, 12.5, -1.57], ["Al", 1.66, 1, 9, 2.46, 2.6, 13.0, 1.81], ["Ni", 0.28, 1, 7, 2.36, 2.52, 11.8, -1.7], ["Ni", 2.72, 1, 7, 2.38, 2.47, 11.6, -1.95], ["Ni", -2.22, 1, 7, 2.43, 2.49, 12.1, -1.95], ["Ni", -0.99, 1, 7, 2.38, 2.45, 11.6, -2.19], ["Ni", "bulk", null, 8, 2.48, 2.48, 11.7, -1.94], ["Al", "bulk", null, 8, 2.48, 2.48, 11.7, 1.94]]}, "r²SCAN_other_forms": [{"repeat_in_coincidence_cells": 2, "boundary_energy_J_m2": 1.105, "excess_volume_A3_per_A2": 0.35}, {"repeat_in_coincidence_cells": 1, "boundary_energy_J_m2": 1.13, "excess_volume_A3_per_A2": 0.39}], "r²SCAN_structure": {"about": "The relaxed bicrystal, in Cartesian Å. One boundary lies at z = 11.96, and the other at about 0.", "cell": [[4.05, 0.0, 0.0], [-2.025, 12.966, 0.0], [0.0, 0.0, 23.925]], "atoms": ["Ni 1.01 11.88 0.22", "Ni 1.01 2.53 0.28", "Ni 1.01 7.21 0.28", "Al -1.01 10.64 0.63", "Al 3.04 1.24 0.87", "Al 1.01 4.85 1.39", "Ni 1.01 9.45 1.50", "Ni -1.01 12.96 1.61", "Al -1.01 8.06 1.66", "Ni 3.04 3.49 1.92", "Al 1.01 11.66 2.50", "Al 1.01 2.23 2.68", "Ni 1.01 7.02 2.72", "Ni -1.01 10.32 3.08", "Al 3.04 5.69 3.15", "Ni 3.04 0.94 3.40", "Ni 1.01 4.45 3.80", "Al 1.01 9.15 3.84", "Al -1.01 12.62 4.14", "Ni -1.01 7.86 4.34", "Al 3.04 3.18 4.46", "Ni 1.01 11.36 4.90", "Al 1.01 6.63 5.06", "Ni 1.01 1.93 5.13", "Al -1.01 10.09 5.57", "Ni 3.04 5.37 5.66", "Al 3.04 0.64 5.89", "Ni 1.01 8.83 6.22", "Al 1.01 4.12 6.28", "Ni -1.01 12.33 6.64", "Al -1.01 7.58 6.84", "Ni 3.04 2.89 6.94", "Al 1.01 11.05 7.33", "Ni 1.01 6.31 7.50", "Al 1.01 1.60 7.55", "Ni -1.01 9.79 8.08", "Al 3.04 5.08 8.17", "Ni 3.04 0.28 8.41", "Al 1.01 8.53 8.62", "Ni 1.01 3.79 8.72", "Al -1.01 11.97 9.14", "Ni -1.01 7.34 9.32", "Al 3.04 2.53 9.45", "Ni 1.01 10.69 9.74", "Ni 1.01 1.27 9.84", "Al 1.01 5.99 9.90", "Ni 3.04 4.75 10.71", "Al -1.01 9.65 10.81", "Ni 1.01 8.19 10.97", "Al 1.01 12.91 11.00", "Al 1.01 3.43 11.11", "Al -1.01 7.02 11.77", "Ni 1.01 1.09 12.18", "Ni 1.01 10.44 12.24", "Ni 1.01 5.76 12.24", "Al 3.04 2.32 12.60", "Al -1.01 11.73 12.83", "Al 1.01 8.12 13.35", "Ni 1.01 3.52 13.47", "Ni 3.04 0.01 13.57", "Al 3.04 4.90 13.62", "Ni -1.01 9.48 13.88", "Al 1.01 1.31 14.47", "Al 1.01 10.74 14.64", "Ni 1.01 5.95 14.68", "Ni 3.04 2.65 15.04", "Al -1.01 7.28 15.12", "Ni -1.01 12.02 15.36", "Ni 1.01 8.51 15.76", "Al 1.01 3.81 15.80", "Al 3.04 0.34 16.10", "Ni 3.04 5.11 16.30", "Al -1.01 9.79 16.42", "Ni 1.01 1.61 16.86", "Al 1.01 6.34 17.03", "Ni 1.01 11.04 17.09", "Al 3.04 2.87 17.53", "Ni -1.01 7.59 17.63", "Al -1.01 12.33 17.86", "Ni 1.01 4.14 18.18", "Al 1.01 8.85 18.24", "Ni 3.04 0.64 18.60", "Al 3.04 5.39 18.80", "Ni -1.01 10.07 18.91", "Al 1.01 1.92 19.29", "Ni 1.01 6.66 19.46", "Al 1.01 11.37 19.51", "Ni 3.04 3.18 20.04", "Al -1.01 7.89 20.13", "Ni -1.01 12.69 20.38", "Al 1.01 4.44 20.58", "Ni 1.01 9.18 20.68", "Al 3.04 0.99 21.10", "Ni 3.04 5.63 21.29", "Al -1.01 10.43 21.42", "Ni 1.01 2.28 21.70", "Ni 1.01 11.69 21.80", "Al 1.01 6.97 21.86", "Ni -1.01 8.21 22.68", "Al 3.04 3.31 22.77", "Ni 1.01 4.78 22.93", "Al 1.01 0.06 22.97", "Al 1.01 9.53 23.08", "Al 3.04 5.94 23.73"]}, "run_times": ["search for the boundary's low forms, on the learned potential NEP89 (in LAMMPS) and the learned potential PET-MAD, 4 runs: 1,142 to 1,514 s each on 16 vCPUs (AMD EPYC).", "r²SCAN relaxation of the bulk, in our DFT code (2 atoms): 13 s on 16 vCPUs (AMD EPYC).", "r²SCAN relaxation of one form of the boundary, with single points of it and of the perfect crystal, in our DFT code, 3 runs (104 to 108 atoms): 190 to 299 s each on 16 vCPUs (AMD EPYC).", "r²SCAN relaxation of one form of the boundary, with single points of it and of the perfect crystal, in our DFT code (220 atoms): 430 s on 32 vCPUs (AMD EPYC).", "r²SCAN single points of the bicrystal and the perfect crystal, in our DFT code, 3 runs (104 to 220 atoms): 726 to 3,440 s each on 32 vCPUs (AMD EPYC).", "search for the weakest cut, on the learned potential PET-MAD (104 atoms): 54 s on 16 vCPUs (Intel Xeon).", "r²SCAN relaxation and single point of the cleaved cell, in our DFT code (104 atoms): 748 s on 32 vCPUs (AMD EPYC).", "PBEsol relaxation of the bulk, in our DFT code (2 atoms): 12 s on 16 vCPUs (AMD EPYC).", "PBEsol single points of the bicrystal and the perfect crystal, in our DFT code (104 atoms): 538 s on 16 vCPUs (AMD EPYC).", "PBEsol single point of the cleaved cell, in our DFT code (104 atoms): 287 s on 32 vCPUs (AMD EPYC).", "RPBE relaxation of the bulk, in our DFT code (2 atoms): 17 s on 16 vCPUs (AMD EPYC).", "RPBE single points of the bicrystal and the perfect crystal, in our DFT code (104 atoms): 594 s on 16 vCPUs (AMD EPYC).", "RPBE single point of the cleaved cell, in our DFT code (104 atoms): 333 s on 32 vCPUs (AMD EPYC)."]}